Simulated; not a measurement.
{"title": "H dissolved in Ni₂Si, between its sites and at its vacancies", "series": ["H in silicides, at vacancies", "H in silicides, between the sites", "Light impurities in Ni₂Si, at Ni vacancies", "Light impurities in Ni₂Si, at Si vacancies", "Light impurities in Ni₂Si, between the sites"], "method": "Plane-wave PAW DFT in VASP 6.6.1, in a neutral periodic cell of the ideal crystal, of fixed size, with no spin–orbit coupling. The supercells have no spin, though PBEsol tested the guest's main structures for a moment. The learned potentials PET-OMat-S 1.0 and PET-MAD-S 1.6 proposed structures and shaped the optimiser's steps, and give none of the values. r²SCAN relaxed them with quicker settings: a coarse 2×2×2 k-mesh, a smearing of 0.2 eV, a cutoff of 400 eV, and softer PAW datasets, some with fewer semicore shells. Those also gave the guest's force constants, by central differences with the host held still. Its final energies are single points at 500 eV, with the recommended or harder datasets, on a 6×6×5 mesh in the coarse mesh's density (Harris's energy), extrapolated from a smearing of 0.1 eV to none. For those each structure was given any symmetry that it had within 0.1 Å, and stretched to those datasets' lattice, which was relaxed at 800 eV. r²SCAN+rVV10, PBEsol and RPBE gave single points at those structures on the coarse mesh, stretched to each one's own lattice (for r²SCAN+rVV10 only to first order, by the pressure), and take r²SCAN's correction for the mesh and its force constants. Each relaxed its own gases and elements.", "search": "Each potential relaxed the guest from starts all over the crystal and within 2.8 Å of each vacancy, and shook the lowest forms. Forms with a neighbour of another element in the vacancy, and the guest at that neighbour's site, were also sought. r²SCAN screened the unlike low ones by single points, and relaxed the likeliest. A lower form can be missed, and the guest meets no other defect or guest. Twenty random cases were searched again, harder and from another seed but with the same potentials. They gave no lower interstitial, and one trap that was 0.04 eV lower. ", "definitions": "A solution energy is that of putting one guest atom in the crystal, in the lowest form found, and is positive where that costs energy. It's static unless it has the zero-point energies, of the guest and the gas alone. At a vacancy the guest may take the empty site or lie beside it, and the removed atom joins its own pure element (face-centred cubic Ni; diamond-cubic Si), so those energies are lower in a crystal that is poor in that element, and the sites are not for one equilibrium. A binding energy is that gained when an interstitial guest meets a vacancy that is already there. A solubility is the guests per host atom in equilibrium with 1 bar of each named gas, for an ideal gas and guests that don't meet. Above about −2 it only says how far the guest's activity must fall for the solution to be dilute, and any compound that the guest forms with the host would cap it. Values at a temperature count the guest's own harmonic vibrations and its equivalent places, but not the host's vibrations, expansion, melting or changes of phase, which can be worth a decade or two. A relaxation volume is the defect's swelling of the crystal at a fixed shape: the rise in the cell's pressure times its volume, over the bulk modulus for an even scaling of the perfect crystal. A free crystal's can differ much where the crystal is anisotropic or its atoms shift under pressure, and a small one even in sign. The strain energy is roughly what the even swelling would release, and hasn't been taken off.", "known_errors": "We found no sound measurement for this sort of guest and host, so these values are unchecked. In tests, a still finer mesh moved solution and binding energies by up to 0.07 eV (6%) in eight cases, harder datasets at 600 eV by up to 0.04 eV (1%) in six, and a self-consistent density moved five solution energies by up to 0.03 eV (1%). Seventeen metals' vacancies were within 3% of a second program's. The fine mesh's own correction can be 0.6 eV (20 to 60%), so the other methods, which borrow it, aren't wholly independent. The cell's size wasn't tested. Relaxation volumes come from the coarse mesh, and were up to 12% off for five interstitials, and probably about 20% for copper's vacancy, though one doubtful test gave 50%.", "host": {"name": "Ni₂Si", "structure": "Co₂Si type", "space_group": "Pnma (62)", "r²SCAN lattice constants, Å": [4.942, 3.697, 7.008], "r²SCAN bulk modulus, under a uniform stretch with no relaxation, GPa": 226, "supercell": "96 sites, about 10 Å or more from their images", "formation energy, eV per atom": {"r²SCAN": -0.54, "r²SCAN+rVV10": -0.55, "PBEsol": -0.63, "RPBE": -0.52}, "r²SCAN mean Bader charges, e": {"Ni": -0.29, "Si": 0.57}}, "forms": {"as an interstitial": {"solution energy, eV": {"from H₂ gas": {"static": {"r²SCAN": 0.98, "r²SCAN+rVV10": 0.95, "PBEsol": 0.75, "RPBE": 1.08}, "with zero-point energies": {"r²SCAN": 0.99, "r²SCAN+rVV10": 0.96, "PBEsol": 0.76, "RPBE": 1.09}}}, "agreement": "r²SCAN, r²SCAN+rVV10, PBEsol and RPBE put the static solution energy from H₂ gas from 0.75 to 1.08 eV, a spread of 34% of r²SCAN's value.", "log₁₀ of the solubility in this form": {"under H₂": {"100 °C": {"r²SCAN": -16.5, "r²SCAN+rVV10": -16.0, "PBEsol": -13.4, "RPBE": -17.8}, "400 °C": {"r²SCAN": -10.7, "r²SCAN+rVV10": -10.5, "PBEsol": -9.0, "RPBE": -11.4}, "800 °C": {"r²SCAN": -8.0, "r²SCAN+rVV10": -7.8, "PBEsol": -6.9, "RPBE": -8.4}}}, "r²SCAN's lowest form": {"form": "The guest lies 1.57 Å from the nearest site, which is one of Ni.", "guest's nearest atoms' distances, Å": {"Ni": [1.63, 1.71, 1.87, 1.87, 1.96], "Si": [1.89]}, "guest's Bader charge, e": -0.24, "guest's Bader volume, Å³": 2.7, "quanta of the guest's vibrations, meV": [41, 89, 159], "relaxation volume, Å³": 2.7, "strain energy of the fixed cell, eV": 0.0, "atoms around the guest (x y z from it, Å)": "Ni 0.94 0.00 -1.33; Ni -1.56 0.00 -0.68; Ni -0.13 1.83 0.37; Ni -0.13 -1.83 0.37; Si -0.77 0.00 1.73; Ni 1.55 0.00 1.21; Si -0.32 1.87 -1.95; Si -0.32 -1.87 -1.95; Si 2.17 1.86 -0.01; Si 2.17 -1.86 -0.01; Ni -0.91 0.00 -3.14; Si -2.80 1.86 -0.01; Si -2.80 -1.86 -0.01; Ni 0.50 -1.83 2.86; Ni 0.50 1.83 2.86; Ni 3.39 0.00 -0.65"}, "other low forms": [{"static energy over that form, eV": {"r²SCAN": 0.24, "r²SCAN+rVV10": 0.25, "PBEsol": 0.29, "RPBE": 0.16}, "in r²SCAN": {"form": "The guest lies 1.58 Å from the nearest site, which is one of Ni.", "guest's nearest atoms' distances, Å": {"Ni": [1.69, 1.69, 1.72], "Si": [1.83, 1.89]}, "guest's Bader charge, e": -0.4, "guest's Bader volume, Å³": 3.2, "quanta of the guest's vibrations, meV": [99, 120, 135], "relaxation volume, Å³": 3.5, "strain energy of the fixed cell, eV": 0.01, "atoms around the guest (x y z from it, Å)": "Ni -1.49 0.74 0.30; Ni 0.06 -1.07 1.30; Ni 0.47 0.71 -1.49; Si -0.98 -1.15 -1.02; Si 1.53 0.77 0.80; Ni 2.00 -1.09 -0.50; Si -0.80 2.58 -0.92; Ni 0.06 2.55 1.31; Si -1.17 0.74 2.58; Ni -2.00 0.74 -2.20; Ni 1.91 2.58 -0.52; Ni -1.38 -2.94 0.31; Ni 1.10 0.75 3.01; Si 1.32 -2.93 0.71; Ni -2.42 -1.11 1.95; Ni 0.47 -2.90 -1.51; Ni -3.16 -1.10 -0.52; Ni 2.53 -1.10 1.99; Si 1.70 -1.10 -2.77; Ni -0.56 -1.11 -3.22"}}]}, "at the Ni vacancy": {"site": "Ni has 2 kinds of site, and its lowest vacancy found is on the Wyckoff site 4c alone, and on another site 4c with the guest, so the binding energy includes that move.", "lone vacancy's formation energy, eV": {"r²SCAN": 1.18, "r²SCAN+rVV10": 1.23, "PBEsol": 1.28, "RPBE": 1.16}, "solution energy, with the making of the vacancy, eV": {"from H₂ gas": {"static": {"r²SCAN": 1.79, "r²SCAN+rVV10": 1.81, "PBEsol": 1.71, "RPBE": 1.9}, "with zero-point energies": {"r²SCAN": 1.83, "r²SCAN+rVV10": 1.86, "PBEsol": 1.76, "RPBE": 1.94}}}, "binding energy, eV": {"static": {"r²SCAN": 0.38, "r²SCAN+rVV10": 0.37, "PBEsol": 0.31, "RPBE": 0.34}, "with zero-point energies": {"r²SCAN": 0.35, "r²SCAN+rVV10": 0.34, "PBEsol": 0.28, "RPBE": 0.31}}, "agreement": "r²SCAN, r²SCAN+rVV10, PBEsol and RPBE put the static binding energy from 0.31 to 0.38 eV, a spread of 18% of r²SCAN's value.", "log₁₀ of the vacancies per host atom that would trap half of the guests": {"100 °C": {"r²SCAN": -5.4, "r²SCAN+rVV10": -5.3, "PBEsol": -4.5, "RPBE": -4.9}, "400 °C": {"r²SCAN": -3.3, "r²SCAN+rVV10": -3.2, "PBEsol": -2.8, "RPBE": -3.0}, "800 °C": {"r²SCAN": -2.2, "r²SCAN+rVV10": -2.2, "PBEsol": -1.9, "RPBE": -2.1}}, "in r²SCAN": {"form": "The guest lies 1.19 Å from the nearest site, which is one of Ni. Site with no atom of its own within 0.7 Å: Ni (1.2 Å from the guest).", "guest's nearest atoms' distances, Å": {"Ni": [1.6, 1.61], "Si": [2.07]}, "guest's Bader charge, e": -0.17, "guest's Bader volume, Å³": 3.7, "quanta of the guest's vibrations, meV": [44, 151, 158], "relaxation volume, Å³": -1.3, "strain energy of the fixed cell, eV": 0.0, "atoms around the guest (x y z from it, Å)": "Ni 1.31 0.46 0.78; Ni 0.30 -1.35 -0.83; Si 0.12 -1.43 1.49; Si -0.26 0.46 -2.14; Ni 0.29 2.28 -0.84; Ni 2.01 0.45 -1.69; Si -2.32 -1.35 -0.44; Ni -0.48 0.45 2.65; Si 0.10 2.32 1.45; Si 2.61 -1.41 -0.47; Ni -2.15 -1.42 1.83; Si -2.28 2.23 -0.45; Ni -1.51 -1.38 -2.67; Ni -1.09 -3.21 0.19; Ni -2.94 0.45 -1.70; Si 2.58 2.31 -0.47"}}, "at the Si vacancy": {"lone vacancy's formation energy, eV": {"r²SCAN": 2.07, "r²SCAN+rVV10": 2.19, "PBEsol": 2.38, "RPBE": 1.83}, "solution energy, with the making of the vacancy, eV": {"from H₂ gas": {"static": {"r²SCAN": 1.89, "r²SCAN+rVV10": 1.96, "PBEsol": 2.02, "RPBE": 1.87}, "with zero-point energies": {"r²SCAN": 1.89, "r²SCAN+rVV10": 1.96, "PBEsol": 2.03, "RPBE": 1.87}}}, "binding energy, eV": {"static": {"r²SCAN": 1.16, "r²SCAN+rVV10": 1.18, "PBEsol": 1.1, "RPBE": 1.04}, "with zero-point energies": {"r²SCAN": 1.16, "r²SCAN+rVV10": 1.18, "PBEsol": 1.11, "RPBE": 1.05}}, "agreement": "r²SCAN, r²SCAN+rVV10, PBEsol and RPBE put the static binding energy from 1.04 to 1.18 eV, a spread of 12% of r²SCAN's value.", "log₁₀ of the vacancies per host atom that would trap half of the guests": {"100 °C": {"r²SCAN": -16.1, "r²SCAN+rVV10": -16.3, "PBEsol": -15.4, "RPBE": -14.5}, "400 °C": {"r²SCAN": -9.1, "r²SCAN+rVV10": -9.2, "PBEsol": -8.7, "RPBE": -8.2}, "800 °C": {"r²SCAN": -5.8, "r²SCAN+rVV10": -5.9, "PBEsol": -5.5, "RPBE": -5.2}}, "in r²SCAN": {"form": "The guest lies 1.25 Å from the nearest site, which is one of Si. Site with no atom of its own within 0.7 Å: Si (1.3 Å from the guest).", "guest's nearest atoms' distances, Å": {"Ni": [1.78, 1.79, 1.8, 1.8, 2.05]}, "guest's Bader charge, e": -0.19, "guest's Bader volume, Å³": 3.6, "quanta of the guest's vibrations, meV": [76, 100, 102], "relaxation volume, Å³": -4.4, "strain energy of the fixed cell, eV": 0.01, "atoms around the guest (x y z from it, Å)": "Ni 1.60 0.00 -0.78; Ni -1.37 0.00 1.15; Ni 0.01 1.79 0.08; Ni 0.01 -1.79 0.08; Ni 1.10 0.00 1.73; Si 2.29 1.84 0.46; Si 2.29 -1.84 0.46; Si -0.15 1.86 2.38; Si -0.15 -1.86 2.38; Ni 0.69 -1.91 -2.38; Ni 0.69 1.91 -2.38; Ni -1.79 -1.83 -1.80; Ni -1.79 1.83 -1.80; Si -2.57 -1.82 0.43; Si -2.57 1.82 0.43; Ni -3.23 0.00 -0.76; Ni -0.64 0.00 -3.35"}}}, "run_times": ["a perfect crystal, relaxed in r²SCAN in VASP, 4 runs (1 to 12 atoms): 64 to 1,853 s each on 32 vCPUs (AMD EPYC, Intel Xeon).", "a perfect crystal, relaxed in PBEsol in VASP, 3 runs (1 to 12 atoms): 35 to 659 s each on 32 vCPUs (AMD EPYC, Intel Xeon).", "a perfect crystal, relaxed in RPBE in VASP, 3 runs (1 to 12 atoms): 33 to 1,436 s each on 32 vCPUs (AMD EPYC, Intel Xeon).", "a perfect crystal, relaxed in r²SCAN+rVV10 in VASP, 3 runs (1 to 12 atoms): 77 to 718 s each on 32 vCPUs (AMD EPYC, Intel Xeon).", "a reference gas, relaxed in r²SCAN in VASP, with its vibrations (2 atoms): 197 s on 16 vCPUs (AMD EPYC).", "a reference gas, relaxed in PBEsol in VASP, with its vibrations (2 atoms): 195 s on 16 vCPUs (AMD EPYC).", "a reference gas, relaxed in RPBE in VASP, with its vibrations (2 atoms): 90 s on 16 vCPUs (AMD EPYC).", "a reference gas, relaxed in r²SCAN+rVV10 in VASP, with its vibrations (2 atoms): 550 s on 16 vCPUs (AMD EPYC).", "single points in r²SCAN and r²SCAN+rVV10 in VASP, with Bader charges by critic2, and r²SCAN's levels on the fine mesh, 13 runs (95 to 97 atoms): 2,180 to 6,086 s each on 32 vCPUs (AMD EPYC, Intel Xeon).", "a PBEsol single point in VASP, on the coarse mesh, 13 runs (95 to 97 atoms): 372 to 639 s each on 16 vCPUs (AMD EPYC, Intel Xeon).", "a RPBE single point in VASP, on the coarse mesh, 13 runs (95 to 97 atoms): 406 to 755 s each on 16 vCPUs (AMD EPYC, Intel Xeon).", "a search for forms and paths with the learned potential PET-OMat-S 1.0, which only proposes structures (97 atoms): 596 s on 8 vCPUs (AMD EPYC).", "a search for forms and paths with the learned potential PET-MAD-S 1.6, which only proposes structures (97 atoms): 1,686 s on 8 vCPUs (AMD EPYC).", "the choice of the next runs, with any further paths from the learned potential PET-OMat-S 1.0, 5 runs: 2 s each on 4 vCPUs (AMD EPYC, Intel Xeon).", "a r²SCAN single point in VASP, to screen a proposed structure, 41 runs (95 to 97 atoms): 353 to 1,928 s each on 16 vCPUs (AMD EPYC, Intel Xeon).", "a r²SCAN relaxation in VASP, with the guest's force constants, 9 runs (96 to 97 atoms): 816 to 2,944 s each on 32 vCPUs (AMD EPYC, Intel Xeon).", "a r²SCAN search for a saddle in VASP, with the guest's force constants and a descent to its ends, 8 runs (97 atoms): 1,206 to 5,774 s each on 32 vCPUs (AMD EPYC, Intel Xeon).", "PBEsol single points in VASP, with and without spin, 4 runs (96 to 97 atoms): 1,176 to 1,550 s each on 16 vCPUs (AMD EPYC, Intel Xeon).", "a search for single sites' forms with the learned potential PET-MAD-S 1.6, which only proposes structures, 2 runs (95 atoms): 333 to 685 s each on 4 vCPUs (AMD EPYC).", "a search for single sites' forms with the learned potential PET-OMat-S 1.0, which only proposes structures, 2 runs (95 atoms): 196 to 494 s each on 4 vCPUs (AMD EPYC).", "a r²SCAN relaxation in VASP, 4 runs (95 atoms): 581 to 1,068 s each on 32 vCPUs (AMD EPYC, Intel Xeon).", "a search for the guest's forms at a vacancy with the learned potential PET-OMat-S 1.0, which only proposes structures, 4 runs (96 atoms): 135 to 425 s each on 8 vCPUs (AMD EPYC).", "a search for the guest's forms at a vacancy with the learned potential PET-MAD-S 1.6, which only proposes structures, 2 runs (96 atoms): 199 to 340 s each on 8 vCPUs (AMD EPYC)."]}